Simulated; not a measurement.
{"formula": "Y7Au2S2", "space_group": "Imm2", "property": "orbital make-up of the electronic states", "method": {"name": "r²SCAN, with Löwdin's projections of the states", "program": "our DFT code", "known_error": "In our tests on 61 crystals, our DFT code and VASP agreed within 0.05 eV on a centre and 1 point on a share nine times in ten, but another choice of orbitals often changes a share by 10 to 60% of itself, and typically moves a centre by 0.1 eV, or by 0.3 for an early metal's d and 0.7 for a metal's p."}, "notes": ["Our DFT code projects the states on free atoms' orbitals, made orthogonal by Löwdin's method, and our own script averages over energy, so counts and shares are approximate.", "A shell's centre is the mean energy of the middle 80% of its filled states, over all its element's atoms, and its marks are the means around their 10% and 90% points. Its count includes its share of the bonds, so a formally empty shell has one too.", "Energies are from the Fermi level, and states are counted down to −12 eV, or −17 for Y 4d and S 3p. A shell may have gaps between its marks, so its centre is a mean and needn't be a level. Weight in a distant band can pull a mark far out, and the centre too.", "Densities of states are of both spins, and are converged to about 5%, except beside narrow peaks and in dips. Those at the Fermi level are averaged over about 0.1 eV, so beside a steep edge they take in its tail.", "The rest of the states lies in shells that aren't named, such as most elements' outer s, or in no orbital, as between the atoms. Most metals' empty p shells aren't projected on, so their neighbours' counts and shares take in part of that weight.", "The d shell of Y is wide enough to take in part of the neighbours' states, so its weight in the filled states and at the Fermi level can be too high.", "These states are calculated without spin–orbit coupling, which would split Au 5d.", "The remaining notes are on the crystal's structure and ground state.", "r²SCAN can give a metal moments that are too large, or that the real one lacks, and can choose the wrong order."], "caution": "The crystal's structure or ground state is in some doubt; see the notes after the results.", "values": {"filled_shells": {"Y 4d": {"electrons_per_atom": 2.1, "centre_eV": -2.01, "lower_mark_eV": -5.8, "upper_mark_eV": -0.2}, "Au 5d": {"electrons_per_atom": 9.5, "centre_eV": -5.25, "lower_mark_eV": -5.6, "upper_mark_eV": -4.9}, "S 3p": {"electrons_per_atom": 4.7, "centre_eV": -5.04, "lower_mark_eV": -5.8, "upper_mark_eV": -3.8}}, "states_at_the_fermi_level_per_eV_per_atom": 0.51, "mean_states_per_eV_per_atom_in_ranges_from_the_fermi_level": {"−1.5 to 0 eV": 0.7, "−0.3 to 0 eV": 0.66, "0 to 0.3 eV": 0.61, "0 to 1.5 eV": 0.85}, "shares_at_the_fermi_level_percent": {"Y 4d": 83, "Au 5d": 2, "S 3p": 1, "the rest": 14}, "states_at_the_fermi_level_per_eV_per_atom_of_its_element": {"Y 4d": 0.67, "Au 5d": 0.057, "S 3p": 0.038}}, "structure": {"cell": {"a": 3.897, "b": 15.081, "c": 9.453}, "sites": [["Y", "2a", 0, 0, 0], ["Y", "4d", 0, 0.1107, 0.3972], ["Y", "4d", 0, 0.3174, 0.6045], ["Y", "4d", 0, 0.373, 0.2359], ["Au", "4d", 0, 0.2385, 0.8982], ["S", "2a", 0, 0, 0.6497], ["S", "2b", 0, 0.5, 0.7438]], "relaxed_in": "r²SCAN", "starting_structure": "a guess, made by putting other elements into a structure that a learned potential had relaxed, and scaling its cell"}, "ground_state": {"method": "r²SCAN", "program": "our DFT code", "energy_above_hull_meV_per_atom": 97, "magnetic_order": "ferromagnetic", "kind_of_order_is_decided_in_this_method": false}, "notes_on_the_results": {"notes": ["Within 1.5 eV of the Fermi level the density of states, per eV and atom and averaged over about 0.1 eV, is highest (1.10) at +1.15 eV. Within 1.5 eV of the Fermi level it is lowest (0.50) at +0.05 eV.", "The remaining notes are on the crystal's structure and ground state.", "The magnetic order is undecided, since the lowest states are too close to rank with confidence."]}, "run_times": {"this_property": ["Our DFT code, r²SCAN single point with density of states (11 atoms, 10×10×10 k-mesh, 18×18×18 k-mesh for the density of states, spin-polarised): 12 min on 16 vCPUs (AMD EPYC).", "Our DFT code, r²SCAN single point with density of states (11 atoms, 10×10×10 k-mesh, 18×18×18 k-mesh for the density of states, spin-polarised): 9.0 min on 32 vCPUs (AMD EPYC).", "Together these used 8.0 vCPU-hours."]}}